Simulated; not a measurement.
{"formula": "Fr3RuH7", "space_group": "Fmm2", "property": "orbital make-up of the electronic states", "method": {"name": "r²SCAN, with Löwdin's projections of the states", "program": "our DFT code", "known_error": "In our tests on 61 crystals, our DFT code and VASP agreed within 0.05 eV on a centre and 1 point on a share nine times in ten, but another choice of orbitals often changes a share by 10 to 60% of itself, and typically moves a centre by 0.1 eV, or by 0.3 for an early metal's d and 0.7 for a metal's p."}, "notes": ["Our DFT code projects the states on free atoms' orbitals, made orthogonal by Löwdin's method, and our own script averages over energy, so counts and shares are approximate.", "A shell's centre is the mean energy of the middle 80% of its filled states, over all its element's atoms, and its marks are the means around their 10% and 90% points. Its count includes its share of the bonds, so a formally empty shell has one too.", "Energies are from the valence-band top, and states are counted down to −12 eV. A shell may have gaps between its marks, so its centre is a mean and needn't be a level. Weight in a distant band can pull a mark far out, and the centre too.", "The shares of the highest filled and the lowest empty state are means over any states that are degenerate with them. Those within 0.3 eV can differ, since a flatter band nearby can outweigh that state.", "The values leave out spin–orbit coupling.", "The remaining notes are on the crystal's structure and ground state.", "Nearly all the compounds of Fr from which the hull is built are copies of like elements' compounds, so a missing competing phase is likelier than usual.", "The gap in r²SCAN is typically 20 to 30% too narrow, by our tests."], "caution": "Some of these results are doubtful; see the notes after them.", "values": {"filled_shells": {"Ru 4d": {"electrons_per_atom": 7.5, "centre_eV": -1.61, "lower_mark_eV": -3.6, "upper_mark_eV": 0.0}, "H 1s": {"electrons_per_atom": 1.3, "centre_eV": -2.81, "lower_mark_eV": -5.7, "upper_mark_eV": -1.5}}, "shares_within_0.3_eV_of_the_valence_band_top_percent": {"Ru 4d": 97, "the rest": 3}, "shares_within_0.3_eV_of_the_conduction_band_bottom_percent": {"Ru 4d": 21, "H 1s": 17, "the rest": 62}, "shares_of_the_highest_filled_state_percent": {"Ru 4d": 98, "the rest": 2}, "shares_of_the_lowest_empty_state_percent": {"Ru 4d": 23, "H 1s": 19, "the rest": 58}}, "structure": {"cell": {"a": 9.211, "b": 9.941, "c": 9.071}, "sites": [["Fr", "4a", 0, 0, 0], ["Fr", "8b", 0.25, 0.25, 0.2421], ["Ru", "4a", 0, 0, 0.4877], ["H", "4a", 0, 0, 0.6728], ["H", "8c", 0, 0.1744, 0.4882], ["H", "8d", 0.1012, 0, 0.3385], ["H", "8d", 0.1741, 0, 0.5382]], "relaxed_in": "r²SCAN", "starting_structure": "a guess, made by putting other elements into another crystal's structure, with its cell estimated from like compounds, by learned potentials and a fit to DFT's volumes"}, "ground_state": {"method": "r²SCAN", "program": "our DFT code", "energy_above_hull_meV_per_atom": 0, "magnetic_order": "none"}, "notes_on_the_results": {"notes": ["The rest of the states lies in shells that aren't named, such as most elements' outer s, or in no orbital, as between the atoms. At the conduction-band bottom it is so large that the named shells are a poor description. Most metals' empty p shells aren't projected on, so their neighbours' counts and shares take in part of that weight."]}, "run_times": {"this_property": ["Our DFT code, r²SCAN single point with density of states (11 atoms, 5×5×5 k-mesh, 11×11×11 k-mesh for the density of states): 30 s on 16 vCPUs (Intel Xeon)."]}}